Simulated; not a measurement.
{"series": "Ordered monolayers: R–SO₃H → RSO₃* + H*; bare α-Al₂O₃(0001); 3.41 molecules per nm²", "what_changes": "the tail", "about": "These values are gathered from the members' own records, and the series may have further members that aren't given here. A pair of members is compared in the methods that have both. The methods disagree on it if two put it in opposite orders, each by more than any stated margin, and it's otherwise too close to tell if one is within that margin. Signs are counted likewise. A percentage is null where the mean size is within the margin. Agreement between methods doesn't show that they're right.", "quantities": [{"quantity": "the energy of the equation, per molecule, in eV", "methods_and_checks": ["Plane-wave PAW DFT in VASP 6.6.1, at 0 K with no vibrations. rev-vdW-DF2 relaxed the structures, and r²SCAN+rVV10, optB88-vdW and BEEF-vdW are single points on those. These calculations missed our marks against measured monolayers, as their changes of work function are off by 69 to 87%, mostly too negative, and their energies are unchecked. A second, harder search of 55 random layers found a packing over 0.1 eV lower for 3 of them, by up to 0.3 eV (16%). It moved their changes of work function, which depend strongly on the packing, by about 0.14 eV (12%) on average, and by up to 1.6 eV."], "members": [{"member": "R = butyl", "rev-vdW-DF2": -3.16, "r²SCAN+rVV10": -3.31, "optB88-vdW": -3.47, "BEEF-vdW": -3.0}, {"member": "R = phenyl", "rev-vdW-DF2": -3.05, "r²SCAN+rVV10": -3.21, "optB88-vdW": -3.38, "BEEF-vdW": -2.85}, {"member": "R = octyl", "rev-vdW-DF2": -3.48, "r²SCAN+rVV10": -3.62, "optB88-vdW": -3.92, "BEEF-vdW": -3.28}, {"member": "R = 1H,1H,2H,2H-perfluorodecyl", "rev-vdW-DF2": -3.35, "r²SCAN+rVV10": -3.78, "optB88-vdW": -4.08, "BEEF-vdW": -3.29}, {"member": "R = dodecyl", "rev-vdW-DF2": -3.82, "r²SCAN+rVV10": -3.96, "optB88-vdW": -4.39, "BEEF-vdW": -3.56}, {"member": "R = octadecyl", "rev-vdW-DF2": -4.36, "r²SCAN+rVV10": -4.49, "optB88-vdW": -5.15, "BEEF-vdW": -4.01}], "agreement": {"margin": 0.1, "all methods": {"on_each_member's_sign": {"agree": 6, "disagree": 0}, "on_each_pair's_order": {"agree": 13, "disagree": 1, "too_close_to_tell": 1}}, "r²SCAN+rVV10 against rev-vdW-DF2": {"on_each_member's_sign": {"agree": 6, "disagree": 0}, "on_each_pair's_order": {"agree": 13, "disagree": 1, "too_close_to_tell": 1}, "mean_difference": -0.192, "mean_absolute_difference_as_percent_of_the_mean_size": 5.4, "mean_absolute_difference_in_changes_between_members_as_percent_of_their_mean_size": 18.1}, "optB88-vdW against rev-vdW-DF2": {"on_each_member's_sign": {"agree": 6, "disagree": 0}, "on_each_pair's_order": {"agree": 13, "disagree": 1, "too_close_to_tell": 1}, "mean_difference": -0.528, "mean_absolute_difference_as_percent_of_the_mean_size": 14.9, "mean_absolute_difference_in_changes_between_members_as_percent_of_their_mean_size": 43.1}, "BEEF-vdW against rev-vdW-DF2": {"on_each_member's_sign": {"agree": 6, "disagree": 0}, "on_each_pair's_order": {"agree": 14, "disagree": 0, "too_close_to_tell": 1}, "mean_difference": 0.205, "mean_absolute_difference_as_percent_of_the_mean_size": 5.8, "mean_absolute_difference_in_changes_between_members_as_percent_of_their_mean_size": 20.2}}}, {"quantity": "the change of work function, in eV", "methods_and_checks": ["Plane-wave PAW DFT in VASP 6.6.1, at 0 K with no vibrations. rev-vdW-DF2 relaxed the structures, and r²SCAN+rVV10, optB88-vdW and BEEF-vdW are single points on those. These calculations missed our marks against measured monolayers, as their changes of work function are off by 69 to 87%, mostly too negative, and their energies are unchecked. A second, harder search of 55 random layers found a packing over 0.1 eV lower for 3 of them, by up to 0.3 eV (16%). It moved their changes of work function, which depend strongly on the packing, by about 0.14 eV (12%) on average, and by up to 1.6 eV."], "members": [{"member": "R = butyl", "rev-vdW-DF2": -0.03, "r²SCAN+rVV10": 0.04, "optB88-vdW": -0.03, "BEEF-vdW": 0.04}, {"member": "R = phenyl", "rev-vdW-DF2": -0.59, "r²SCAN+rVV10": -0.53, "optB88-vdW": -0.59, "BEEF-vdW": -0.52}, {"member": "R = octyl", "rev-vdW-DF2": -0.08, "r²SCAN+rVV10": 0.0, "optB88-vdW": -0.07, "BEEF-vdW": -0.01}, {"member": "R = 1H,1H,2H,2H-perfluorodecyl", "rev-vdW-DF2": 0.93, "r²SCAN+rVV10": 1.01, "optB88-vdW": 0.94, "BEEF-vdW": 1.01}, {"member": "R = dodecyl", "rev-vdW-DF2": -0.14, "r²SCAN+rVV10": -0.06, "optB88-vdW": -0.13, "BEEF-vdW": -0.07}, {"member": "R = octadecyl", "rev-vdW-DF2": -0.13, "r²SCAN+rVV10": -0.05, "optB88-vdW": -0.12, "BEEF-vdW": -0.06}], "agreement": {"margin": 0.3, "all methods": {"on_each_member's_sign": {"agree": 2, "disagree": 0, "too_close_to_tell": 4}, "on_each_pair's_order": {"agree": 9, "disagree": 0, "too_close_to_tell": 6}}, "r²SCAN+rVV10 against rev-vdW-DF2": {"on_each_member's_sign": {"agree": 2, "disagree": 0, "too_close_to_tell": 4}, "on_each_pair's_order": {"agree": 9, "disagree": 0, "too_close_to_tell": 6}, "mean_difference": 0.075, "mean_absolute_difference_as_percent_of_the_mean_size": 23.7, "mean_absolute_difference_in_changes_between_members_as_percent_of_their_mean_size": 1.6}, "optB88-vdW against rev-vdW-DF2": {"on_each_member's_sign": {"agree": 2, "disagree": 0, "too_close_to_tell": 4}, "on_each_pair's_order": {"agree": 9, "disagree": 0, "too_close_to_tell": 6}, "mean_difference": 0.00667, "mean_absolute_difference_as_percent_of_the_mean_size": 2.1, "mean_absolute_difference_in_changes_between_members_as_percent_of_their_mean_size": 1.0}, "BEEF-vdW against rev-vdW-DF2": {"on_each_member's_sign": {"agree": 2, "disagree": 0, "too_close_to_tell": 4}, "on_each_pair's_order": {"agree": 9, "disagree": 0, "too_close_to_tell": 6}, "mean_difference": 0.0717, "mean_absolute_difference_as_percent_of_the_mean_size": 22.6, "mean_absolute_difference_in_changes_between_members_as_percent_of_their_mean_size": 0.6}}}]}